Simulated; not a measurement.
{"property": "local vibrational modes of a defect", "host": "bixbyite In₂O₃", "formula": "In2O3", "defect": "N on a site of O paired with N on a site of O", "symbol": "N_O–N_O", "charge": "+3", "space_group_of_the_host": "Ia-3", "series": ["Local modes of N on a site of O paired with another defect, in bixbyite In₂O₃", "Local modes of N_O–N_O in bixbyite In₂O₃, by charge", "Local modes of N_O–N_O(+3) across hosts"], "method": "Every value is calculated by DFT, and not measured, in the plane-wave PAW program VASP 6.6.1, and is in the meta-GGA r²SCAN unless it's under another method's name. The cell has 80 sites, on the lattice of r²SCAN in our DFT code, with one mean-value k-point, a cutoff of 500 eV and the PAW files In_d, N_GW_new and O_GW_new. Its charge has a uniform background, and its forces no correction for that. Each run began with a rough one in PBEsol, from neutral atoms, whose mismatch in charge can set off a BRMIX warning there. The form and spin that it starts from were the lowest at this charge in HSE06, in a search of many sites, shapes and spins in our DFT code, on an earlier build, in which this charge is stable for some Fermi levels. That leaves out states whose carrier spreads into the host's bands. Such a search misses a lower form in about 4% of cases. r²SCAN relaxed that start, and moved each light atom (N#2 and N#1) by ±0.02 Å along three axes. The other force constants began as the perfect supercell's in r²SCAN, with guessed springs for new bonds. Those that a local mode needs were then calculated, by further moves along it, until at least 95% of it lay along calculated moves. That analysis is by our own code. To compare methods, the screened hybrid HSE06 and the GGAs PBEsol and RPBE were each set to relax the defect in that cell, and to move it there along the highest of those modes, up to three (only the highest of a degenerate set), allowing for a small change in their shape. All keep that one lattice. Each method's own would change its values. There is no dispersion term, spin–orbit coupling, temperature or zero-point expansion of the lattice.", "lab_check": "For modes of heavier atoms, r²SCAN passed a check against 45 measured lines in semiconductors, with none in an oxide. It found no mode for one. Its harmonic values of the rest were 2.0% off on average and 9% at worst, and its changes between defects in one host were 8% off, with the right sign in 269 of the 270 that were over 3%. HSE06 was about 2% off, and PBEsol and RPBE 3 to 4% too low. Over both H and heavier atoms, 45 isotope shifts were 4.6% off. Most of the measured lines were read in abstracts, reviews and tables, and no mode in a gap of the host's bands was among them.", "known_error": "In 95 defects in oxides, nitrides and other crystals with wide gaps, a cell of about twice this size changed local modes by 0.5% on average and 2.6% at most, but for one that relaxed otherwise. A 2×2×2 k-mesh changed those of about 120 defects by 0.2% on average and 3% at most. Harder PAW files at 950 eV changed 115 defects' modes by 0.5% on average and 7% at most. Moving every atom changed three defects' by at most 0.2%. A mode near a band's edge can count as local in one cell and not in another, and one can be missed if it's weakly localised, above all in a gap, or if it lies mostly on a displaced neighbour. Under 1,000 cm⁻¹ HSE06's values, which come from its forces, are now and then rough. ", "definitions": "A local mode here lies outside the perfect crystal's phonon bands (over 1% above their top, or in a gap and 2.5% clear of them), and has at least 30% of its kinetic energy on the light atoms and their neighbours. The defect's other atoms may have modes of their own, which are given apart, and only where they were calculated and lie over 2% above the bands. The point group is that of the atoms within about 3 Å of the defect, to 0.05 Å. Modes that it makes degenerate are given as one, at their mean, since the cell's shape and its k-points can split them, and can lower the point group too. Wavenumbers are harmonic unless they're called anharmonic, and are for each element's commonest isotope. Whether a mode shows in infrared absorption or Raman scattering isn't calculated. A light atom's force constants and own wavenumbers are with every other atom held, along its three principal axes, and aren't lines of a spectrum. Its quartiles are those of the wavenumbers among which its kinetic energy along that axis is shared once all atoms move. Inside the host's bands these are rough, since they rest mostly on the perfect crystal's force constants, and are no sharp lines. A small v is a vacancy.", "notes": ["The perfect host's force constants were calculated with the PAW file In_d_GW in place of In_d.", "HSE06 has no values, as by our test it relaxed to another structure, or put the unpaired electrons elsewhere."], "structure_in_r²SCAN": {"shape": "One N lies 0.95 Å from a 4-fold site of O, with 1 N at 1.18 Å, 3 In at 2.40 to 2.59 Å and 3 O at 2.75 to 2.89 Å. One N lies 0.94 Å from a 4-fold site of O, with 1 N at 1.18 Å, 3 In at 2.41 to 2.55 Å and 3 O at 2.74 to 2.91 Å. Those two atoms are 1.18 Å apart.", "point_group": "C2", "atoms_Å": {"N#1": "0.000 0.000 0.000", "N#2": "0.813 0.860 0.003", "In#3": "0.382 0.440 -2.327", "In#4": "0.438 -2.220 1.141", "In#5": "3.067 0.656 1.171", "In#6": "0.335 3.095 1.140"}, "largest_force_left_eV/Å": 0.009}, "electrons_in_r²SCAN": {"net_spin_μB": 1, "moments_in_the_atoms'_spheres_μB": {"N#1": 0.28, "N#2": 0.28}, "least_gap_within_one_spin_at_the_k_point_eV": 0.9, "energies_of_other_net_spins_above_it_unrelaxed_eV": {"3 μB": 2.4}}, "top_of_the_host's_phonon_bands_in_r²SCAN": "628 cm⁻¹, from the force constants of a perfect cell of 160 sites. Those lack the long-range field of the longest longitudinal optical waves, which may lie higher, or in a gap. Without that field a gap among the optical bands can also close, and a mode in it then isn't listed.", "local_modes": [{"r²SCAN_wavenumber_cm⁻¹": 1827, "degeneracy": 1, "lies": "191% above the host's phonon bands", "motion": "It mainly stretches N#1–N#2.", "shares_of_its_kinetic_energy": {"N#1": 0.5, "N#2": 0.5}, "moves_for_a_longest_of_1": {"N#1": "-0.69 -0.72 0.01", "N#2": "0.69 0.72 0.02"}, "changes_of_bonds_with_those_moves": {"N#1–N#2": 2.0, "N#2–In#3": 0.27, "N#2–In#5": -0.56, "N#2–In#6": -0.51, "N#1–In#3": 0.26, "N#1–In#4": -0.52}, "direction_of_N#2's_move": "2° from a ⟨110⟩ direction", "isotopes_in_r²SCAN": [{"change": "¹⁵N in place of ¹⁴N at N#2 and N#1", "wavenumber_cm⁻¹": 1765, "shift_cm⁻¹": -61.7}], "by_method_cm⁻¹": {"r²SCAN": 1827, "PBEsol": 1779, "RPBE": 1761}, "methods'_range_as_%_of_their_mean": 3.7}], "light_atoms_in_r²SCAN": [{"atom": "N#2", "neighbours_Å": {"N#1": 1.183, "In#3": 2.407, "In#5": 2.547, "In#6": 2.552}, "principal_axes": [{"axis": "-0.69 -0.72 -0.02", "force_constant_eV/Å²": 86.6, "own_wavenumber_cm⁻¹": 1297, "quartiles_cm⁻¹": [160, 620, 1830]}, {"axis": "0.03 -0.06 1.00", "force_constant_eV/Å²": 5.85, "own_wavenumber_cm⁻¹": 337, "quartiles_cm⁻¹": [300, 330, 360]}, {"axis": "-0.72 0.69 0.06", "force_constant_eV/Å²": 3.15, "own_wavenumber_cm⁻¹": 247, "quartiles_cm⁻¹": [90, 300, 320]}]}, {"atom": "N#1", "neighbours_Å": {"N#2": 1.183, "In#3": 2.399, "In#4": 2.534}, "principal_axes": [{"axis": "-0.69 -0.73 0.01", "force_constant_eV/Å²": 86.5, "own_wavenumber_cm⁻¹": 1296, "quartiles_cm⁻¹": [160, 600, 1830]}, {"axis": "0.07 -0.05 1.00", "force_constant_eV/Å²": 5.83, "own_wavenumber_cm⁻¹": 337, "quartiles_cm⁻¹": [300, 330, 360]}, {"axis": "-0.72 0.69 0.09", "force_constant_eV/Å²": 3.01, "own_wavenumber_cm⁻¹": 242, "quartiles_cm⁻¹": [90, 290, 320]}]}], "bonds_by_method_Å": {"N#1–N#2": {"r²SCAN": 1.183, "PBEsol": 1.189, "RPBE": 1.195}}, "host_crystal": {"primitive_cell_Å": ["5.0785 5.0785 5.0785", "5.0785 -5.0785 -5.0785", "-5.0785 5.0785 -5.0785"], "supercell_matrices": {"80 sites": [[1, 0, 1], [0, 1, 1], [-1, -1, 0]]}}, "run_times": ["r²SCAN relaxation, force constants and local modes, in VASP, in the small cell (80 atoms): 2,946 s on 32 vCPUs (AMD EPYC).", "HSE06 relaxation and displacements, in VASP, in the small cell (80 atoms): 10,757 s on 32 vCPUs (Intel Xeon).", "PBEsol relaxation and displacements, in VASP, in the small cell (80 atoms): 914 s on 16 vCPUs (AMD EPYC).", "RPBE relaxation and displacements, in VASP, in the small cell (80 atoms): 669 s on 16 vCPUs (AMD EPYC).", "r²SCAN single point at another spin, in VASP, in the small cell (80 atoms): 294 s on 16 vCPUs (AMD EPYC)."]}